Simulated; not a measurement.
{"series": "Diffusion of In in place of Ti, with one Ti vacancy, along grain boundaries of TiSi2 (C54)", "what_changes": "the boundary", "about": "These values are gathered from the members' own records, and the series may have further members that aren't given here. A pair of members is compared in the methods that have both. The methods disagree on it if two put it in opposite orders, each by more than any stated margin, and it's otherwise too close to tell if one is within that margin. Signs are counted likewise. A percentage is null where the mean size is within the margin. Agreement between methods doesn't show that they're right.", "quantities": [{"quantity": "migration barrier in the easiest direction, in eV", "methods_and_checks": ["r²SCAN forms and saddles in the DFT code, from a learned potential's search, with the other methods as single points on those structures, scaled to their own lattices. They're at 0 K, with one defect in a small periodic cell. Each migration barrier counts from the lowest state in its own cell, so a boundary that binds the mover can have a higher one than the crystal and still carry more. A migration barrier leaves out the cost of forming the defect. Antisites weren't sought beside a guest, while one of the host's own defects stands for any small group that was found with that atom less or more. Too few measurements could be compared to pass or fail our migration barriers in conducting compounds. The mean error of r²SCAN was 1.56 eV for 3 loosely measured activation energies of guests in films of TiN (205% of their size, with all of ours too high). Such measurements disagree widely, and a film may have open gaps between its grains."], "members": [{"member": "(011) twin boundary", "r²SCAN": 3.02, "PBEsol": 3.03, "RPBE": 2.8}, {"member": "(131) twin boundary", "note": "For In in place of Ti, with one Ti vacancy, at the boundary: in this narrow cell it can travel through its periodic image, by a closed row of displaced atoms or by leaving a part of itself behind, which is no lone defect's route. Such forms, and the hops whose proposed paths do so, were set aside. For In in place of Ti, with one Ti vacancy, at the boundary: its route along [10-1] passes a form with an atom on another element's site, and such routes weren't sought systematically. At the boundary a lone Ti vacancy's lowest route passes through antisites in r²SCAN. Those weren't sought systematically beside the guest, so the guest's barrier may be too high, and its values don't compare with that vacancy's.", "r²SCAN": 4.38, "PBEsol": 4.45, "RPBE": 4.07}, {"member": "(113) twin boundary", "note": "For In in place of Ti, with one Ti vacancy, at the boundary: its highest hop along [1-10] moves 5 atoms at once, by 7.4 Å in all, in a cell only 8.3 Å wide, so its barrier may depend on that width. At the boundary a lone Ti vacancy's lowest route passes through antisites in r²SCAN. Those weren't sought systematically beside the guest, so the guest's barrier may be too high, and its values don't compare with that vacancy's.", "r²SCAN": 3.19, "PBEsol": 3.51, "RPBE": 3.1}], "agreement": {"margin": 0.05, "all methods": {"on_each_member's_sign": {"agree": 3, "disagree": 0}, "on_each_pair's_order": {"agree": 3, "disagree": 0}}, "PBEsol against r²SCAN": {"on_each_member's_sign": {"agree": 3, "disagree": 0}, "on_each_pair's_order": {"agree": 3, "disagree": 0}, "mean_difference": 0.133, "mean_absolute_difference_as_percent_of_the_mean_size": 3.8, "mean_absolute_difference_in_changes_between_members_as_percent_of_their_mean_size": 22.8}, "RPBE against r²SCAN": {"on_each_member's_sign": {"agree": 3, "disagree": 0}, "on_each_pair's_order": {"agree": 3, "disagree": 0}, "mean_difference": -0.207, "mean_absolute_difference_as_percent_of_the_mean_size": 5.9, "mean_absolute_difference_in_changes_between_members_as_percent_of_their_mean_size": 16.2}}}, {"quantity": "segregation energy of the lowest state, in eV (negative where it's bound)", "methods_and_checks": ["r²SCAN forms and saddles in the DFT code, from a learned potential's search, with the other methods as single points on those structures, scaled to their own lattices. They're at 0 K, with one defect in a small periodic cell. Each migration barrier counts from the lowest state in its own cell, so a boundary that binds the mover can have a higher one than the crystal and still carry more. A migration barrier leaves out the cost of forming the defect. Antisites weren't sought beside a guest, while one of the host's own defects stands for any small group that was found with that atom less or more. Too few measurements could be compared to pass or fail our migration barriers in conducting compounds. The mean error of r²SCAN was 1.56 eV for 3 loosely measured activation energies of guests in films of TiN (205% of their size, with all of ours too high). Such measurements disagree widely, and a film may have open gaps between its grains. The perfect crystal's energy, from which a segregation energy counts, is corrected to a cell of 384 sites, by r²SCAN's change there, in every method. "], "members": [{"member": "(011) twin boundary", "note": "For In in place of Ti, with one Ti vacancy, in the perfect crystal: its route in any direction passes a form with an atom on another element's site, and such routes weren't sought systematically.", "r²SCAN": -1.18, "PBEsol": -1.09, "RPBE": -1.05}, {"member": "(131) twin boundary", "note": "For In in place of Ti, with one Ti vacancy, at the boundary: in this narrow cell it can travel through its periodic image, by a closed row of displaced atoms or by leaving a part of itself behind, which is no lone defect's route. Such forms, and the hops whose proposed paths do so, were set aside. For In in place of Ti, with one Ti vacancy, at the boundary: its route along [10-1] passes a form with an atom on another element's site, and such routes weren't sought systematically. For In in place of Ti, with one Ti vacancy, in the perfect crystal: its route in any direction passes a form with an atom on another element's site, and such routes weren't sought systematically. At the boundary a lone Ti vacancy's lowest route passes through antisites in r²SCAN. Those weren't sought systematically beside the guest, so the guest's barrier may be too high, and its values don't compare with that vacancy's.", "r²SCAN": -1.63, "PBEsol": -1.62, "RPBE": -1.54}, {"member": "(113) twin boundary", "note": "For In in place of Ti, with one Ti vacancy, at the boundary: its highest hop along [1-10] moves 5 atoms at once, by 7.4 Å in all, in a cell only 8.3 Å wide, so its barrier may depend on that width. For In in place of Ti, with one Ti vacancy, in the perfect crystal: its route in any direction passes a form with an atom on another element's site, and such routes weren't sought systematically. At the boundary a lone Ti vacancy's lowest route passes through antisites in r²SCAN. Those weren't sought systematically beside the guest, so the guest's barrier may be too high, and its values don't compare with that vacancy's.", "r²SCAN": -3.51, "PBEsol": -3.3, "RPBE": -3.16}], "agreement": {"margin": 0.05, "all methods": {"on_each_member's_sign": {"agree": 3, "disagree": 0}, "on_each_pair's_order": {"agree": 3, "disagree": 0}}, "PBEsol against r²SCAN": {"on_each_member's_sign": {"agree": 3, "disagree": 0}, "on_each_pair's_order": {"agree": 3, "disagree": 0}, "mean_difference": 0.103, "mean_absolute_difference_as_percent_of_the_mean_size": 4.9, "mean_absolute_difference_in_changes_between_members_as_percent_of_their_mean_size": 8.6}, "RPBE against r²SCAN": {"on_each_member's_sign": {"agree": 3, "disagree": 0}, "on_each_pair's_order": {"agree": 3, "disagree": 0}, "mean_difference": 0.19, "mean_absolute_difference_as_percent_of_the_mean_size": 9.0, "mean_absolute_difference_in_changes_between_members_as_percent_of_their_mean_size": 11.2}}}, {"quantity": "migration barrier in the easiest direction less the perfect crystal's, in eV", "methods_and_checks": ["r²SCAN forms and saddles in the DFT code, from a learned potential's search, with the other methods as single points on those structures, scaled to their own lattices. They're at 0 K, with one defect in a small periodic cell. Each migration barrier counts from the lowest state in its own cell, so a boundary that binds the mover can have a higher one than the crystal and still carry more. A migration barrier leaves out the cost of forming the defect. Antisites weren't sought beside a guest, while one of the host's own defects stands for any small group that was found with that atom less or more. Too few measurements could be compared to pass or fail our migration barriers in conducting compounds. The mean error of r²SCAN was 1.56 eV for 3 loosely measured activation energies of guests in films of TiN (205% of their size, with all of ours too high). Such measurements disagree widely, and a film may have open gaps between its grains."], "members": [{"member": "(011) twin boundary", "note": "For In in place of Ti, with one Ti vacancy, in the perfect crystal: its route in any direction passes a form with an atom on another element's site, and such routes weren't sought systematically.", "r²SCAN": -0.92, "PBEsol": -1.3, "RPBE": -1.04}, {"member": "(131) twin boundary", "note": "For In in place of Ti, with one Ti vacancy, at the boundary: in this narrow cell it can travel through its periodic image, by a closed row of displaced atoms or by leaving a part of itself behind, which is no lone defect's route. Such forms, and the hops whose proposed paths do so, were set aside. For In in place of Ti, with one Ti vacancy, at the boundary: its route along [10-1] passes a form with an atom on another element's site, and such routes weren't sought systematically. For In in place of Ti, with one Ti vacancy, in the perfect crystal: its route in any direction passes a form with an atom on another element's site, and such routes weren't sought systematically. At the boundary a lone Ti vacancy's lowest route passes through antisites in r²SCAN. Those weren't sought systematically beside the guest, so the guest's barrier may be too high, and its values don't compare with that vacancy's.", "r²SCAN": 0.43, "PBEsol": 0.12, "RPBE": 0.23}, {"member": "(113) twin boundary", "note": "For In in place of Ti, with one Ti vacancy, at the boundary: its highest hop along [1-10] moves 5 atoms at once, by 7.4 Å in all, in a cell only 8.3 Å wide, so its barrier may depend on that width. For In in place of Ti, with one Ti vacancy, in the perfect crystal: its route in any direction passes a form with an atom on another element's site, and such routes weren't sought systematically. At the boundary a lone Ti vacancy's lowest route passes through antisites in r²SCAN. Those weren't sought systematically beside the guest, so the guest's barrier may be too high, and its values don't compare with that vacancy's.", "r²SCAN": -0.75, "PBEsol": -0.82, "RPBE": -0.74}], "agreement": {"margin": 0.05, "all methods": {"on_each_member's_sign": {"agree": 3, "disagree": 0}, "on_each_pair's_order": {"agree": 3, "disagree": 0}}, "PBEsol against r²SCAN": {"on_each_member's_sign": {"agree": 3, "disagree": 0}, "on_each_pair's_order": {"agree": 3, "disagree": 0}, "mean_difference": -0.253, "mean_absolute_difference_as_percent_of_the_mean_size": 36.2, "mean_absolute_difference_in_changes_between_members_as_percent_of_their_mean_size": 23.0}, "RPBE against r²SCAN": {"on_each_member's_sign": {"agree": 3, "disagree": 0}, "on_each_pair's_order": {"agree": 3, "disagree": 0}, "mean_difference": -0.103, "mean_absolute_difference_as_percent_of_the_mean_size": 15.7, "mean_absolute_difference_in_changes_between_members_as_percent_of_their_mean_size": 15.6}}}, {"quantity": "activation energy of that mover's dilute flux in the easiest direction less the perfect crystal's, in eV (with the segregation energy counted)", "methods_and_checks": ["r²SCAN forms and saddles in the DFT code, from a learned potential's search, with the other methods as single points on those structures, scaled to their own lattices. They're at 0 K, with one defect in a small periodic cell. Each migration barrier counts from the lowest state in its own cell, so a boundary that binds the mover can have a higher one than the crystal and still carry more. A migration barrier leaves out the cost of forming the defect. Antisites weren't sought beside a guest, while one of the host's own defects stands for any small group that was found with that atom less or more. Too few measurements could be compared to pass or fail our migration barriers in conducting compounds. The mean error of r²SCAN was 1.56 eV for 3 loosely measured activation energies of guests in films of TiN (205% of their size, with all of ours too high). Such measurements disagree widely, and a film may have open gaps between its grains. The perfect crystal's energy, from which a segregation energy counts, is corrected to a cell of 384 sites, by r²SCAN's change there, in every method. "], "members": [{"member": "(011) twin boundary", "note": "For In in place of Ti, with one Ti vacancy, in the perfect crystal: its route in any direction passes a form with an atom on another element's site, and such routes weren't sought systematically.", "r²SCAN": -2.1, "PBEsol": -2.38, "RPBE": -2.09}, {"member": "(131) twin boundary", "note": "For In in place of Ti, with one Ti vacancy, at the boundary: in this narrow cell it can travel through its periodic image, by a closed row of displaced atoms or by leaving a part of itself behind, which is no lone defect's route. Such forms, and the hops whose proposed paths do so, were set aside. For In in place of Ti, with one Ti vacancy, at the boundary: its route along [10-1] passes a form with an atom on another element's site, and such routes weren't sought systematically. For In in place of Ti, with one Ti vacancy, in the perfect crystal: its route in any direction passes a form with an atom on another element's site, and such routes weren't sought systematically. At the boundary a lone Ti vacancy's lowest route passes through antisites in r²SCAN. Those weren't sought systematically beside the guest, so the guest's barrier may be too high, and its values don't compare with that vacancy's.", "r²SCAN": -1.19, "PBEsol": -1.5, "RPBE": -1.31}, {"member": "(113) twin boundary", "note": "For In in place of Ti, with one Ti vacancy, at the boundary: its highest hop along [1-10] moves 5 atoms at once, by 7.4 Å in all, in a cell only 8.3 Å wide, so its barrier may depend on that width. For In in place of Ti, with one Ti vacancy, in the perfect crystal: its route in any direction passes a form with an atom on another element's site, and such routes weren't sought systematically. At the boundary a lone Ti vacancy's lowest route passes through antisites in r²SCAN. Those weren't sought systematically beside the guest, so the guest's barrier may be too high, and its values don't compare with that vacancy's.", "r²SCAN": -4.26, "PBEsol": -4.12, "RPBE": -3.9}], "agreement": {"margin": 0.05, "all methods": {"on_each_member's_sign": {"agree": 3, "disagree": 0}, "on_each_pair's_order": {"agree": 3, "disagree": 0}}, "PBEsol against r²SCAN": {"on_each_member's_sign": {"agree": 3, "disagree": 0}, "on_each_pair's_order": {"agree": 3, "disagree": 0}, "mean_difference": -0.15, "mean_absolute_difference_as_percent_of_the_mean_size": 9.7, "mean_absolute_difference_in_changes_between_members_as_percent_of_their_mean_size": 14.7}, "RPBE against r²SCAN": {"on_each_member's_sign": {"agree": 3, "disagree": 0}, "on_each_pair's_order": {"agree": 3, "disagree": 0}, "mean_difference": 0.0833, "mean_absolute_difference_as_percent_of_the_mean_size": 6.5, "mean_absolute_difference_in_changes_between_members_as_percent_of_their_mean_size": 15.6}}}]}